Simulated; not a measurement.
{"formula": "TaWSe4", "space_group": "P-6m2", "property": "Bader charges", "method": {"name": "r²SCAN+rVV10, with Bader's analysis of the density", "program": "our DFT code", "known_error": "In our tests on over 100 crystals, our DFT code's and VASP's mean charges of an element differed by 0.01 e in the median, and by about 0.3 e at most, in perchlorates, where our DFT code's match a calculation with all the electrons."}, "notes": ["Sites are numbered by element in the order of the structure's list, and are given only where an element's atoms differ by 0.05 e or more.", "A Bader charge is not an oxidation state: in a salt it's usually smaller, and in an alloy it also counts how the atoms share the space.", "Our own script averages the atoms' charges, and gives any maximum of the density on a bond between two like atoms of a non-metal or metalloid to those atoms.", "Electrons between the atoms, as in an electride, count as an atom's unless the density has a maximum there.", "The values leave out spin–orbit coupling.", "The remaining notes are on the crystal's structure and ground state.", "The magnetic orders were compared without spin–orbit coupling, which is strong on Ta, and can change which is lowest.", "r²SCAN+rVV10 can give a metal moments that are too large, or that the real one lacks, and can choose the wrong order."], "caution": "The crystal's structure or ground state is in some doubt; see the notes after the results.", "structure": {"cell": {"a": 3.377, "c": 13.055}, "sites": [["Ta", "1a", 0, 0, 0], ["W", "1d", "1/3", "2/3", 0.5], ["Se", "2g", 0, 0, 0.3745], ["Se", "2h", "1/3", "2/3", 0.1295]], "relaxed_in": "r²SCAN+rVV10", "starting_structure": "a guess, made by putting other elements into a structure that a learned potential had relaxed, and scaling its cell"}, "values": {"mean_charges_e": {"Ta": 1.61, "W": 1.2, "Se": -0.7}, "charges_of_unlike_sites_e": {"Se1": -0.59, "Se2": -0.81}, "mean_basin_volumes_Å3": {"Ta": 13.6, "W": 14.7, "Se": 25.2}}, "ground_state": {"method": "r²SCAN+rVV10", "program": "our DFT code", "energy_above_hull_meV_per_atom": 15, "magnetic_order": "ferromagnetic", "kind_of_order_is_decided_in_this_method": false}, "notes_on_the_results": {"notes": ["The remaining notes are on the crystal's structure and ground state.", "Another structure of this formula, one from our own calculations in space group Pm, lies 15 meV per atom below the crystal.", "The magnetic order is undecided, since the lowest states are too close to rank with confidence."]}, "run_times": {"this_property": ["Our DFT code, r²SCAN+rVV10 single point with Bader charges (6 atoms, 900 k-points, spin-polarised): 5.7 min on 4 vCPUs (Intel Xeon)."]}}